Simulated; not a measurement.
{"property": "nucleation of a metal on a surface: a small cluster, flat against heaped", "metal": "Au", "atoms": 4, "substrate": "W(110), with half a layer of O in threefold hollows (2×1)", "series": ["Au clusters on W(110), with half a layer of O in threefold hollows (2×1), by the number of atoms", "Clusters of 4 atoms on W(110), with half a layer of O in threefold hollows (2×1), by the metal", "Clusters of 4 Au atoms, by the substrate"], "slab": "The slab was cut from the bulk crystal, with 4 atomic layers. The lowest 2 are held at the bulk's places. Its cell has 72 atoms.", "method": "Plane-wave PAW DFT, with a dipole correction, a 3×3 k-mesh and 0.15 eV of Gaussian smearing, from which the energies are extrapolated to none. r²SCAN+rVV10 (cutoff 570 eV) chose the structures. RPBE (510 eV) and PBEsol (510 eV) relaxed those again wherever they give a value, with no wider search. All are on r²SCAN+rVV10's lattice. In the DFT code each final energy had a search for lower electronic states with collinear spins, which doesn't try every magnetic order. There is no spin–orbit, zero-point or thermal term, and no vibrations were calculated. The free atom is in each method's lowest state, which needn't be the real atom's.", "search": "The learned potentials PET-MAD-S v1.6.0 and PET-OMat-S v1.0.0 (with D3) and a third one relaxed 466 random, grown and altered starts, and any that split or came within 4.3 Å of its periodic image was dropped. r²SCAN+rVV10 at 450 eV on a 2×2 k-mesh shifted off Γ began to relax 8 of their low structures, and went on with 4, of which 3 had the full settings. A potential also chose some of the relaxations' steps, but every structure here ends on DFT's own forces (at most 0.06 eV/Å, or 0.08 in the other relaxed methods).", "definitions": "A cluster is heaped if an atom sits on top of others, or stands over 1.2 Å above one and clearly further from the slab, so an upright one counts. Any other is called flat, and can be tilted, puckered or even three-dimensional. Either may be a saddle. One under which a bond of the slab has parted counts apart, as reacted. Reactions, alloying and defects weren't searched for. But for their difference, the energies are of the lower of flat and heaped, and a positive binding is a gain.", "known_errors": "This method missed our own marks against measurements. In r²SCAN+rVV10, dimers' binding on metals had a median error of 47% (0.09 eV; always guessing the measured median gives 34%), too strong in 6 of 14, with the right sign in 10 of 11 changes over 0.1 eV. Lone atoms' binding, nearly all on metals, had a median error of 26% (0.53 eV; always guessing the measured median gives 15%), too strong in 21 of 26, with the right sign in 48 of 62 changes over 0.1 eV. Whether the flat cluster of six is the lower gave the observed wetting in 50 of 59 pairs, and wrongly said 'wets' in 9 and 'does not wet' in 0, while guessing that metals alone are wetted gets 50. No nitride, silica or passivated face was among these. A search of twice the effort from another seed, on 25 random pairs of this sort, ended over 0.1 eV lower for 8 of 129 structures and as much higher for 1 (by at most 1.2 eV, or 11% of that one's binding against free atoms). It found 6 forms that the first hadn't, and missed 3. With a denser mesh (and a metal one layer thicker) or a wider sheet, the binding per atom of 12 clusters of four against free atoms moved by at most 0.09 eV (2%). Heaped less flat moved by at most 0.11 eV (10% of its mean size), but for one case whose new search missed the lowest heap, by 2.0 eV.", "doubts": ["Some of these results are doubtful; see the notes after them."], "note": "Its flat form's atoms differ in height by 0.8 Å, so that form isn't a level layer.", "energies_eV": {"heaped less flat, for the whole cluster (positive if flat is lower)": {"r²SCAN+rVV10": -1.41, "PBEsol": -1.48}, "binding per atom, against lone adatoms": {"r²SCAN+rVV10": -0.01, "RPBE": 0.01, "PBEsol": 0.02}, "binding of the last atom, against a lone adatom": {"r²SCAN+rVV10": -0.5, "RPBE": -0.16, "PBEsol": -0.44}, "energy per atom over the bulk metal": {"r²SCAN+rVV10": 0.34, "RPBE": 0.07, "PBEsol": 0.32}, "binding per atom, against free atoms": {"r²SCAN+rVV10": 3.48, "RPBE": 2.38, "PBEsol": 3.41}, "binding against two clusters, of 2 and 2 atoms": {"r²SCAN+rVV10": -0.38, "RPBE": -0.07, "PBEsol": -0.32}}, "agreement_on_the_sign": {"heaped less flat, for the whole cluster (positive if flat is lower)": "all 2 methods agree", "binding per atom, against lone adatoms": "too close to tell, as a value is within 0.04 eV of zero"}, "changes_of_form": ["In RPBE the flat cluster became heaped."], "structures_in_r²SCAN+rVV10": {"surface_cell_ang": [[10.95, 0.0], [-3.65, 10.32]], "flat": {"shape": "planar", "raised_atoms": 0, "distances_between_neighbours_ang": [2.5, 2.77, 2.87, 3.02, 3.2], "each_atom's_nearest_in_the_slab_ang": ["O 2.38", "W 2.73, W 2.75, W 2.76, O 2.96, O 3.03", "W 2.68, W 2.77, W 2.83, O 2.99, O 3.05", "O 2.30"], "heights_over_the_clean_slab's_highest_atom_but_H_ang": [1.84, 1.02, 1.06, 1.49], "largest_move_of_a_slab_atom_but_H_ang": 0.23, "bader_charge_e": -0.57, "atoms'_Hirshfeld_moments_muB": [0.0, 0.0, 0.0, 0.0], "moment_of_the_cell_muB": 0.0, "work_function_eV": 4.61, "binding_within_the_cluster_lifted_off_and_frozen_eV": 5.92, "binding_of_that_frozen_cluster_to_the_slab_eV": 6.57, "distance_to_its_periodic_image_ang": 5.7, "atoms_from_its_middle_ang": ["Au -1.25 -0.25 0.49", "Au 0.89 -2.47 -0.33", "Au -0.81 2.48 -0.30", "Au 1.17 0.24 0.14"], "nearest_slab_atoms_ang": ["O 2.96 0.00 -1.28", "O -2.80 -0.16 -1.32", "W 0.46 1.60 -2.49", "W 1.33 -0.89 -2.51", "W 2.26 -3.56 -2.45", "W -0.41 -3.64 -2.47", "W -2.23 1.55 -2.48", "W -0.50 4.25 -2.48", "O 1.99 2.52 -1.35", "O -1.87 -2.72 -1.36", "O 3.74 -2.67 -1.33", "O -3.67 2.46 -1.35", "W -1.32 -1.03 -2.48", "O 1.02 5.09 -1.33"]}, "heaped": {"shape": "planar", "raised_atoms": 1, "distances_between_neighbours_ang": [2.63, 2.63, 2.79, 2.84], "each_atom's_nearest_in_the_slab_ang": ["W 2.72, W 2.76, W 2.77, O 2.98, O 3.05", "W 2.75, W 2.82, W 2.82, O 3.02, O 3.07", "W 2.70, W 2.76, W 2.77, O 2.96, O 3.03", "O 4.22"], "heights_over_the_clean_slab's_highest_atom_but_H_ang": [1.01, 1.13, 1.05, 3.28], "largest_move_of_a_slab_atom_but_H_ang": 0.13, "bader_charge_e": -1.05, "atoms'_Hirshfeld_moments_muB": [0.0, 0.0, 0.0, 0.0], "moment_of_the_cell_muB": 0.0, "work_function_eV": 4.86, "binding_within_the_cluster_lifted_off_and_frozen_eV": 6.22, "binding_of_that_frozen_cluster_to_the_slab_eV": 7.68, "distance_to_its_periodic_image_ang": 5.3, "atoms_from_its_middle_ang": ["Au -0.80 2.32 -0.61", "Au 0.15 -0.36 -0.49", "Au 1.12 -2.98 -0.57", "Au -0.46 1.02 1.66"], "nearest_slab_atoms_ang": ["W 2.40 -3.93 -2.75", "W -0.37 3.88 -2.78", "W 1.45 -1.30 -2.72", "W 0.56 1.26 -2.76", "W -0.27 -4.01 -2.73", "W -2.13 1.16 -2.75", "W -1.21 -1.41 -2.73", "O 3.89 -3.06 -1.61", "O -3.59 2.08 -1.62", "O -2.65 -0.50 -1.61", "O -1.73 -3.10 -1.61", "O 2.07 2.12 -1.61", "O 3.01 -0.45 -1.59", "O 1.14 4.70 -1.60", "W -3.00 3.74 -2.73"]}}, "lone_adatom": {"binding_against_the_free_atom_eV": {"r²SCAN+rVV10": 3.49, "RPBE": 2.38, "PBEsol": 3.39}, "in_r²SCAN+rVV10": {"each_atom's_nearest_in_the_slab_ang": ["W 2.70, W 2.75, W 2.76, O 2.98, O 3.00"], "heights_over_the_clean_slab's_highest_atom_but_H_ang": [1.01], "largest_move_of_a_slab_atom_but_H_ang": 0.09, "bader_charge_e": -0.34, "atoms'_Hirshfeld_moments_muB": [0.0], "moment_of_the_cell_muB": 0.0, "work_function_eV": 4.85}}, "free_atom's_unpaired_electrons": {"r²SCAN+rVV10": 1.0, "RPBE": 1.0, "PBEsol": 1.0}, "bulk_metal_cohesive_energy_eV": {"r²SCAN+rVV10": 3.82, "RPBE": 2.46, "PBEsol": 3.73}, "clean_slab_in_r²SCAN+rVV10": {"work_function_eV": 5.13}, "other_runs": "Those of the lone adatom, the clean slab and the other references are in this pair's record of two atoms, and each smaller cluster's in its own.", "notes_on_the_results": {"doubts": ["With 4 Au a learned potential gave a lower structure that came too near its periodic image, such as an endless chain, so a larger cell may hold a lower and longer shape."]}, "run_times": ["relaxations with a learned potential, and not DFT, 4 runs (76 atoms): 1 to 18 s each on one shared H100.", "search for a cluster's structures on the learned potential PET-MAD-S v1.6.0 (76 atoms): 512 s on 8 vCPUs (AMD EPYC).", "search for a cluster's structures on the learned potential PET-OMat-S v1.0.0 (76 atoms): 288 s on 8 vCPUs (Intel Xeon).", "r²SCAN+rVV10 points of a first look at a cluster, in the DFT code, 3 runs (76 atoms): 10 to 11 s each on one H100.", "r²SCAN+rVV10 points of a first look at a cluster (first steps chosen on PET-OMat-S v1.0.0, corrected to them), in the DFT code, 3 runs (76 atoms): 17 to 22 s each on one H100.", "r²SCAN+rVV10 points of a first look at a cluster (first steps chosen on PET-MAD-S v1.6.0, corrected to them), in the DFT code, 2 runs (76 atoms): 18 to 20 s each on one H100.", "r²SCAN+rVV10 points that relax a cluster (first steps chosen on PET-MAD-S v1.6.0, corrected to them), in the DFT code (76 atoms): 22 s on one H100.", "r²SCAN+rVV10 points that relax a cluster (first steps chosen on PET-OMat-S v1.0.0, corrected to them), in the DFT code, 2 runs (76 atoms): 23 to 27 s each on one H100.", "r²SCAN+rVV10 points that relax a cluster, with the search for lower states (first steps chosen on PET-MAD-S v1.6.0, corrected to them), in the DFT code (76 atoms): 60 s on one H100.", "r²SCAN+rVV10 points that relax a cluster, with the search for lower states, in the DFT code (76 atoms): 45 s on one H100.", "r²SCAN+rVV10 points that relax a cluster, with the search for lower states (first steps chosen on PET-OMat-S v1.0.0, corrected to them), in the DFT code (76 atoms): 58 s on one H100.", "RPBE points that relax a cluster, with the search for lower states (first steps chosen on PET-MAD-S v1.6.0, corrected to them), in the DFT code (76 atoms): 45 s on one H100.", "PBEsol points that relax a cluster, with the search for lower states (first steps chosen on PET-MAD-S v1.6.0, corrected to them), in the DFT code (76 atoms): 36 s on one H100.", "r²SCAN+rVV10 single points of a cluster lifted off its slab, with the search for lower states, in the DFT code, 2 runs (4 atoms): 10 to 13 s each on one H100.", "RPBE points that relax a cluster, with the search for lower states (first steps chosen on PET-OMat-S v1.0.0, corrected to them), in the DFT code (76 atoms): 37 s on one H100.", "PBEsol points that relax a cluster, with the search for lower states (first steps chosen on PET-OMat-S v1.0.0, corrected to them), in the DFT code (76 atoms): 34 s on one H100."]}